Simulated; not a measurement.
{"formula": "TiAt2", "space_group": "P-3m1", "property": "Bader charges", "method": {"name": "r²SCAN+rVV10, with Bader's analysis of the density", "program": "our DFT code", "known_error": "In our tests on over 100 crystals, our DFT code's and VASP's mean charges of an element differed by 0.01 e in the median, and by about 0.3 e at most, in perchlorates, where our DFT code's match a calculation with all the electrons."}, "notes": ["A Bader charge is not an oxidation state: in a salt it's usually smaller, and in an alloy it also counts how the atoms share the space.", "Our own script averages the atoms' charges, and gives any maximum of the density on a bond between two like atoms of a non-metal or metalloid to those atoms.", "The values leave out spin–orbit coupling.", "The remaining notes are on the crystal's structure and ground state.", "Nearly all the compounds of At from which the hull is built are copies of like elements' compounds, so a missing competing phase is likelier than usual.", "Spin–orbit coupling, left out unless a result names it, is strong in At. In our r²SCAN tests it raised four astatides' formation energies by 0.2 eV per At atom, lowered KAtF₄'s by as much, and narrowed the astatides' gaps by up to 0.9 eV.", "A non-collinear magnetic order, of which none was calculated, may be lower.", "Without a U, the gap in r²SCAN+rVV10 of a compound with moments on an open d shell can be several times too narrow.", "r²SCAN+rVV10 can choose the wrong magnetic order, or give one to a crystal that really has none."], "caution": "The crystal's structure or ground state is in some doubt; see the notes after the results.", "structure": {"cell": {"a": 4.233, "c": 6.988}, "sites": [["Ti", "1a", 0, 0, 0], ["At", "2d", "1/3", "2/3", 0.2485]], "relaxed_in": "r²SCAN+rVV10", "starting_structure": "a guess, made by putting other elements into another crystal's structure, with its cell estimated from like compounds, by learned potentials and a fit to DFT's volumes"}, "values": {"mean_charges_e": {"Ti": 1.25, "At": -0.63}, "mean_basin_volumes_Å3": {"Ti": 14.4, "At": 47.0}}, "ground_state": {"method": "r²SCAN+rVV10", "program": "our DFT code", "energy_above_hull_meV_per_atom": 0, "magnetic_order": "antiferromagnetic"}, "notes_on_the_results": {"notes": ["The remaining notes are on the crystal's structure and ground state.", "In its magnetic order, a distortion strains the crystal by up to 0.2%, which is averaged out in the structure that is given."]}, "run_times": {"this_property": ["Our DFT code, r²SCAN+rVV10 single point with Bader charges (6 atoms, 288 k-points, spin-polarised): 47 s on 16 vCPUs (Intel Xeon)."]}}